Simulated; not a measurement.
{"title": "C dissolved in Mo₃Al, between its sites and at its vacancies", "series": ["C in intermetallic compounds, at vacancies", "C in intermetallic compounds, between the sites", "Light impurities in Mo₃Al, at Al vacancies", "Light impurities in Mo₃Al, at Mo vacancies", "Light impurities in Mo₃Al, between the sites"], "method": "Plane-wave PAW DFT in VASP 6.6.1, in a neutral periodic cell of the ideal crystal, of fixed size, with no spin–orbit coupling. The supercells have no spin, though PBEsol tested the guest's main structures for a moment. The learned potentials PET-MAD-S 1.6 and PET-OMat-S 1.0 proposed structures and shaped the optimiser's steps, and give none of the values. r²SCAN relaxed them with quicker settings: a coarse 2×2×2 k-mesh, a smearing of 0.2 eV, a cutoff of 400 eV, and softer PAW datasets, some with fewer semicore shells. Those also gave the guest's force constants, by central differences with the host held still. Its final energies are single points at 500 eV, with the recommended or harder datasets, on a 4×4×4 mesh in the coarse mesh's density (Harris's energy), extrapolated from a smearing of 0.1 eV to none. For those each structure was given any symmetry that it had within 0.1 Å, and stretched to those datasets' lattice, which was relaxed at 800 eV. r²SCAN+rVV10, PBEsol and RPBE gave single points at those structures on the coarse mesh, stretched to each one's own lattice (for r²SCAN+rVV10 only to first order, by the pressure), and take r²SCAN's correction for the mesh and its force constants. Each relaxed its own gases and elements.", "search": "Each potential relaxed the guest from starts all over the crystal and within 2.8 Å of each vacancy, and shook the lowest forms. Forms with a neighbour of another element in the vacancy, and the guest at that neighbour's site, were also sought. r²SCAN screened the unlike low ones by single points, and relaxed the likeliest. A lower form can be missed, and the guest meets no other defect or guest. Twenty random cases were searched again, harder and from another seed but with the same potentials. They gave no lower interstitial, and one trap that was 0.04 eV lower. ", "definitions": "A solution energy is that of putting one guest atom in the crystal, in the lowest form found, and is positive where that costs energy. It's static unless it has the zero-point energies, of the guest and the gas alone. At a vacancy the guest may take the empty site or lie beside it, and the removed atom joins its own pure element (face-centred cubic Al; body-centred cubic Mo), so those energies are lower in a crystal that is poor in that element, and the sites are not for one equilibrium. A binding energy is that gained when an interstitial guest meets a vacancy that is already there. A solubility is the guests per host atom in equilibrium with 1 bar of each named gas, for an ideal gas and guests that don't meet. Above about −2 it only says how far the guest's activity must fall for the solution to be dilute, and any compound that the guest forms with the host would cap it. Values at a temperature count the guest's own harmonic vibrations and its equivalent places, but not the host's vibrations, expansion, melting or changes of phase, which can be worth a decade or two. A relaxation volume is the defect's swelling of the crystal at a fixed shape: the rise in the cell's pressure times its volume, over the bulk modulus for an even scaling of the perfect crystal. A free crystal's can differ much where the crystal is anisotropic or its atoms shift under pressure, and a small one even in sign. The strain energy is roughly what the even swelling would release, and hasn't been taken off.", "known_errors": "We found no sound measurement for this sort of guest and host, so these values are unchecked. In tests, a still finer mesh moved solution and binding energies by up to 0.07 eV (6%) in eight cases, harder datasets at 600 eV by up to 0.04 eV (1%) in six, and a self-consistent density moved five solution energies by up to 0.03 eV (1%). Seventeen metals' vacancies were within 3% of a second program's. The fine mesh's own correction can be 0.6 eV (20 to 60%), so the other methods, which borrow it, aren't wholly independent. The cell's size wasn't tested. Relaxation volumes come from the coarse mesh, and were up to 12% off for five interstitials, and probably about 20% for copper's vacancy, though one doubtful test gave 50%.", "host": {"name": "Mo₃Al", "structure": "Cr₃Si type (A15)", "space_group": "Pm-3n (223)", "r²SCAN lattice constants, Å": [4.952, 4.952, 4.952], "r²SCAN bulk modulus, under a uniform stretch with no relaxation, GPa": 235, "supercell": "128 sites, about 14 Å or more from their images", "formation energy, eV per atom": {"r²SCAN": -0.26, "r²SCAN+rVV10": -0.25, "PBEsol": -0.24, "RPBE": -0.24}, "r²SCAN mean Bader charges, e": {"Mo": -0.4, "Al": 1.19}}, "forms": {"as an interstitial": {"solution energy, eV": {"from diamond": {"static": {"r²SCAN": 2.57, "r²SCAN+rVV10": 2.61, "PBEsol": 2.55, "RPBE": 2.38}}, "from CH₄, leaving H₂": {"static": {"r²SCAN": 3.92, "r²SCAN+rVV10": 3.83, "PBEsol": 3.84, "RPBE": 3.82}, "with zero-point energies": {"r²SCAN": 3.35, "r²SCAN+rVV10": 3.27, "PBEsol": 3.29, "RPBE": 3.28}}}, "agreement": "r²SCAN, r²SCAN+rVV10, PBEsol and RPBE put the static solution energy from diamond from 2.38 to 2.61 eV, a spread of 9% of r²SCAN's value.", "log₁₀ of the solubility in this form": {"under CH₄ and H₂": {"100 °C": {"r²SCAN": -41.6, "r²SCAN+rVV10": -40.4, "PBEsol": -40.8, "RPBE": -40.6}, "400 °C": {"r²SCAN": -20.4, "r²SCAN+rVV10": -19.8, "PBEsol": -19.9, "RPBE": -19.9}, "800 °C": {"r²SCAN": -10.3, "r²SCAN+rVV10": -9.9, "PBEsol": -10.1, "RPBE": -10.0}}}, "r²SCAN's lowest form": {"form": "The guest lies 1.52 Å from the nearest site, which is one of Mo.", "guest's nearest atoms' distances, Å": {"Mo": [1.88, 1.88, 2.33, 2.33], "Al": [2.27, 2.27]}, "guest's Bader charge, e": -1.7, "guest's Bader volume, Å³": 10.6, "quanta of the guest's vibrations, meV": [38, 41, 125], "relaxation volume, Å³": 9.7, "strain energy of the fixed cell, eV": 0.04, "atoms around the guest (x y z from it, Å)": "Mo 1.54 -0.70 0.83; Mo -1.54 0.83 -0.70; Al -1.22 -1.78 0.69; Al 1.22 0.69 -1.78; Mo -1.19 0.69 1.88; Mo 1.19 1.88 0.69; Mo 0.00 -1.74 -1.74; Mo 1.29 -3.12 0.70; Mo -1.29 0.70 -3.12; Al -1.26 3.19 0.66; Al 1.26 0.66 3.19"}}, "at the Al vacancy": {"lone vacancy's formation energy, eV": {"r²SCAN": 3.8, "r²SCAN+rVV10": 3.88, "PBEsol": 3.75, "RPBE": 3.52}, "solution energy, with the making of the vacancy, eV": {"from diamond": {"static": {"r²SCAN": 4.44, "r²SCAN+rVV10": 4.44, "PBEsol": 4.25, "RPBE": 4.14}}, "from CH₄, leaving H₂": {"static": {"r²SCAN": 5.78, "r²SCAN+rVV10": 5.66, "PBEsol": 5.54, "RPBE": 5.59}, "with zero-point energies": {"r²SCAN": 5.16, "r²SCAN+rVV10": 5.04, "PBEsol": 4.94, "RPBE": 4.99}}}, "binding energy, eV": {"static": {"r²SCAN": 1.94, "r²SCAN+rVV10": 2.05, "PBEsol": 2.05, "RPBE": 1.75}, "with zero-point energies": {"r²SCAN": 1.99, "r²SCAN+rVV10": 2.1, "PBEsol": 2.1, "RPBE": 1.8}}, "agreement": "r²SCAN, r²SCAN+rVV10, PBEsol and RPBE put the static binding energy from 1.75 to 2.05 eV, a spread of 15% of r²SCAN's value.", "log₁₀ of the vacancies per host atom that would trap half of the guests": {"100 °C": {"r²SCAN": -27.6, "r²SCAN+rVV10": -29.1, "PBEsol": -29.1, "RPBE": -25.1}, "400 °C": {"r²SCAN": -15.8, "r²SCAN+rVV10": -16.6, "PBEsol": -16.6, "RPBE": -14.4}, "800 °C": {"r²SCAN": -10.3, "r²SCAN+rVV10": -10.9, "PBEsol": -10.9, "RPBE": -9.4}}, "in r²SCAN": {"form": "The guest lies 0.78 Å from the nearest site, which is one of Al. Site with no atom of its own within 0.7 Å: Al (0.8 Å from the guest).", "guest's nearest atoms' distances, Å": {"Mo": [2.19, 2.19, 2.19, 2.61, 2.61, 2.61]}, "guest's Bader charge, e": -1.21, "guest's Bader volume, Å³": 11.8, "quanta of the guest's vibrations, meV": [31, 31, 35], "relaxation volume, Å³": -5.0, "strain energy of the fixed cell, eV": 0.01, "atoms around the guest (x y z from it, Å)": "Mo -2.00 -0.79 -0.44; Mo -0.79 0.44 2.00; Mo 0.44 -2.00 0.79; Mo 1.69 0.45 1.94; Mo -1.94 1.69 -0.45; Mo 0.45 -1.94 -1.69; Mo 0.46 2.87 0.76; Mo 2.87 -0.76 -0.46; Mo -0.76 0.46 -2.87; Mo 0.47 2.90 -1.69; Mo 1.69 0.47 -2.90; Mo 2.90 1.69 -0.47"}}, "at the Mo vacancy": {"lone vacancy's formation energy, eV": {"r²SCAN": 3.36, "r²SCAN+rVV10": 3.47, "PBEsol": 3.35, "RPBE": 3.05}, "solution energy, with the making of the vacancy, eV": {"from diamond": {"static": {"r²SCAN": 4.17, "r²SCAN+rVV10": 4.21, "PBEsol": 4.07, "RPBE": 3.86}}, "from CH₄, leaving H₂": {"static": {"r²SCAN": 5.52, "r²SCAN+rVV10": 5.43, "PBEsol": 5.36, "RPBE": 5.3}, "with zero-point energies": {"r²SCAN": 4.92, "r²SCAN+rVV10": 4.83, "PBEsol": 4.78, "RPBE": 4.72}}}, "binding energy, eV": {"static": {"r²SCAN": 1.76, "r²SCAN+rVV10": 1.87, "PBEsol": 1.83, "RPBE": 1.57}, "with zero-point energies": {"r²SCAN": 1.8, "r²SCAN+rVV10": 1.91, "PBEsol": 1.87, "RPBE": 1.61}}, "agreement": "r²SCAN, r²SCAN+rVV10, PBEsol and RPBE put the static binding energy from 1.57 to 1.87 eV, a spread of 17% of r²SCAN's value.", "log₁₀ of the vacancies per host atom that would trap half of the guests": {"100 °C": {"r²SCAN": -24.8, "r²SCAN+rVV10": -26.3, "PBEsol": -25.8, "RPBE": -22.3}, "400 °C": {"r²SCAN": -14.1, "r²SCAN+rVV10": -14.9, "PBEsol": -14.6, "RPBE": -12.7}, "800 °C": {"r²SCAN": -9.1, "r²SCAN+rVV10": -9.6, "PBEsol": -9.5, "RPBE": -8.3}}, "in r²SCAN": {"form": "The guest lies 1.11 Å from the nearest site, which is one of Mo. Site with no atom of its own within 0.7 Å: Mo (1.1 Å from the guest).", "guest's nearest atoms' distances, Å": {"Mo": [2.06, 2.2, 2.36, 2.56], "Al": [2.23, 2.29]}, "guest's Bader charge, e": -1.6, "guest's Bader volume, Å³": 13.0, "quanta of the guest's vibrations, meV": [28, 44, 62], "relaxation volume, Å³": -4.0, "strain energy of the fixed cell, eV": 0.01, "atoms around the guest (x y z from it, Å)": "Mo 0.98 -0.72 1.67; Mo 1.92 0.60 -0.88; Al -1.47 0.61 1.56; Al 0.94 -1.87 -0.93; Mo -1.44 -1.84 0.33; Mo 0.95 1.82 1.53; Mo -2.54 0.59 -0.94; Mo -1.52 -1.91 -2.19; Al 0.92 3.08 -0.94; Mo -1.54 3.12 0.33"}}}, "run_times": ["a perfect crystal, relaxed in r²SCAN in VASP, 5 runs (1 to 8 atoms): 50 to 393 s each on 32 vCPUs (AMD EPYC, Intel Xeon).", "a perfect crystal, relaxed in PBEsol in VASP, 4 runs (1 to 8 atoms): 27 to 182 s each on 32 vCPUs (AMD EPYC).", "a perfect crystal, relaxed in RPBE in VASP, 4 runs (1 to 8 atoms): 27 to 259 s each on 32 vCPUs (AMD EPYC, Intel Xeon).", "a perfect crystal, relaxed in r²SCAN+rVV10 in VASP, 4 runs (1 to 8 atoms): 50 to 359 s each on 32 vCPUs (AMD EPYC, Intel Xeon).", "a reference gas, relaxed in r²SCAN in VASP, with its vibrations, 2 runs (2 to 5 atoms): 197 to 443 s each on 16 vCPUs (AMD EPYC).", "a reference gas, relaxed in PBEsol in VASP, with its vibrations, 2 runs (2 to 5 atoms): 195 to 223 s each on 16 vCPUs (AMD EPYC).", "a reference gas, relaxed in RPBE in VASP, with its vibrations, 2 runs (2 to 5 atoms): 90 to 269 s each on 16 vCPUs (AMD EPYC, Intel Xeon).", "a reference gas, relaxed in r²SCAN+rVV10 in VASP, with its vibrations, 2 runs (2 to 5 atoms): 550 to 2,214 s each on 16 vCPUs (AMD EPYC).", "single points in r²SCAN and r²SCAN+rVV10 in VASP, with Bader charges by critic2, and r²SCAN's levels on the fine mesh, 8 runs (127 to 129 atoms): 3,051 to 12,412 s each on 32 vCPUs (AMD EPYC, Intel Xeon).", "a PBEsol single point in VASP, on the coarse mesh, 8 runs (127 to 129 atoms): 1,460 to 2,486 s each on 16 vCPUs (AMD EPYC, Intel Xeon).", "a RPBE single point in VASP, on the coarse mesh, 8 runs (127 to 129 atoms): 1,434 to 2,357 s each on 16 vCPUs (AMD EPYC, Intel Xeon).", "a search for forms and paths with the learned potential PET-MAD-S 1.6, which only proposes structures (129 atoms): 1,359 s on 8 vCPUs (AMD EPYC).", "a search for forms and paths with the learned potential PET-OMat-S 1.0, which only proposes structures (129 atoms): 1,771 s on 8 vCPUs (AMD EPYC).", "the choice of the next runs, with any further paths from the learned potential PET-MAD-S 1.6, 6 runs: 2 to 5 s each on 4 vCPUs (AMD EPYC, Intel Xeon).", "a r²SCAN single point in VASP, to screen a proposed structure, 27 runs (127 to 129 atoms): 1,223 to 6,455 s each on 16 vCPUs (AMD EPYC, Intel Xeon).", "a r²SCAN relaxation in VASP, with the guest's force constants, 6 runs (128 to 129 atoms): 3,903 to 8,068 s each on 32 vCPUs (AMD EPYC, Intel Xeon).", "a r²SCAN search for a saddle in VASP, with the guest's force constants and a descent to its ends, 4 runs (129 atoms): 6,317 to 16,877 s each on 32 vCPUs (AMD EPYC, Intel Xeon).", "PBEsol single points in VASP, with and without spin, 4 runs (128 to 129 atoms): 3,744 to 11,068 s each on 16 vCPUs (AMD EPYC).", "a search for single sites' forms with the learned potential PET-MAD-S 1.6, which only proposes structures, 2 runs (127 atoms): 250 to 539 s each on 4 vCPUs (AMD EPYC).", "a search for single sites' forms with the learned potential PET-OMat-S 1.0, which only proposes structures, 2 runs (127 atoms): 155 to 179 s each on 4 vCPUs (AMD EPYC).", "a r²SCAN relaxation in VASP, 2 runs (127 atoms): 3,130 to 4,053 s each on 32 vCPUs (AMD EPYC, Intel Xeon).", "a search for the guest's forms at a vacancy with the learned potential PET-MAD-S 1.6, which only proposes structures, 4 runs (128 atoms): 305 to 614 s each on 8 vCPUs (AMD EPYC).", "a search for the guest's forms at a vacancy with the learned potential PET-OMat-S 1.0, which only proposes structures, 2 runs (128 atoms): 186 to 206 s each on 8 vCPUs (AMD EPYC)."]}